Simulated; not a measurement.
{"subject": "Diffusion of the Mo vacancy along the coincidence interface of tetragonal MoSi2(110) with β-Si3N4(0001)", "series": ["Vacancies, alone or with a guest, diffusing along the coincidence interface of tetragonal MoSi2(110) with β-Si3N4(0001), in which the moving element changes", "Diffusion of the Mo vacancy along interfaces of MoSi2 (C11b), in which the liner or cap changes"], "method": "Plane-wave PAW r²SCAN, at a cutoff of 510 eV, with no spin–orbit coupling, zero-point energy, tunnelling or entropy. The periodic cell has 110 sites and one defect, 7.8 Å from its images. Its size is fixed, as are the atoms at its second interface, 13.6 Å away through the MoSi2 and 12.1 Å on the other side. The perfect crystal's cell has 81 sites, and meshes that are about as dense. The perfect crystal's lowest form was also relaxed in r²SCAN in a cell of 432 sites. That changes its lowest energy by +0.00 eV in r²SCAN, +0.00 eV in PBEsol and +0.00 eV in RPBE, and the segregation energies count from there. The perfect crystal's barriers are still the smaller cell's. A learned potential proposed the defect's forms and the hops between them, some of several atoms at once, from 4.5 Å into the MoSi2, where heights are negative, to 1.0 Å beyond the interface. Any Si site of the Si3N4 in that zone counted as the wire's do. An optimiser of ours then relaxed on r²SCAN's forces the forms that might be lowest, and the forms and saddles of the lowest routes, aiming at 0.03 eV/Å, on 6 k-points and with a Gaussian smearing of 0.25 eV. Those runs had no spin. Hops in which atoms pass from site to site in a ring round the cell, or that take an antisite about half its width from the rest of the defect, were left out. Each relaxed hop was traced from end to end, in steps that move no atom by more than about 1 Å, so a short one may have no points but its ends and its top. No frequencies were calculated. Each energy is a single point on 42 k-points, with a search for lower electronic states, extrapolated from a smearing of 0.15 eV. There the program solves a few k-points and interpolates to the rest, and the search's trials take a coarser mesh. The other methods are such single points on r²SCAN's deciding structures, on 42 k-points, scaled to their own volume of MoSi2: PBEsol (480 eV, lengths × 0.9978) and RPBE (480 eV, lengths × 1.0101). Lengths, charges and moments are r²SCAN's. A route is a chain of hops that carries the defect on without end, at least partly along the named direction, and its migration barrier is its highest point over that defect's lowest form. Either element could hop into the vacancy, making antisites near it (up to three in the search's starts), so the defect is any such group that lacks one Mo atom, and it travels whole. Routes that need a second vacancy are left out. The clean interface has the crystal's composition, and a strongly bound defect may mean that a real one doesn't. Each migration barrier counts from the lowest state in its own cell, so where the interface binds the mover it can have a higher one than the crystal and still carry more.", "known_errors": "In random cases without a gap, a second search, twice as hard and on another potential, changed the easiest direction's value by 0.03 eV on average (2% of the mean value), and by over 0.1 eV in 4 of 32, and the other direction's by 0.02 eV on average (1% of the mean value), and by over 0.1 eV in 3 of 32. In tests, mostly of metals' grain boundaries, a new search in a cell of about twice the area changed the easiest direction's value by 0.15 eV on average (8% of the mean value), and by over 0.1 eV in 7 of 12, and the other direction's by 0.13 eV on average (6% of the mean value), and by over 0.1 eV in 3 of 11. One ordered boundary or interface at 0 K isn't a real one, which is more disordered and has many routes. In MoSi2 and WSi2 a defect's energy can converge slowly with the cell's size. So a weak binding's sign may differ at a lower coverage. ", "lab_check": "This sort missed its lab check, of activation energies along wires' interfaces. Differences between liners or caps were off by 0.39 eV, or 128% of their measured size. Real liners and caps are often amorphous, and ours are crystals.", "clean_interface": {"method": "r²SCAN", "surface_cells_of_wire_and_partner": [3, 1], "angle_between_their_shortest_lattice_vectors_deg": 29.9, "wire_strain_percent": 0, "partner_principal_strains_percent": [3.1, 2.8], "wire_thickness_A": 13.6, "partner_thickness_A": 12.1, "wire_atoms_in_a_full_layer": 9, "wire_atoms_added_at_the_interface": 0, "wires_outer_layers": [{"atoms": 9, "spacing_from_the_partners_first_layer_A": 2.05}], "pairs_across_the_interface": {"Mo-N": {"shortest_A": 2.8}, "Mo-Si": {"shortest_A": 2.46, "within_3.18_A": {"pairs_per_nm2": 5.6, "mean_A": 2.51}}, "Si-N": {"shortest_A": 1.77, "within_2.18_A": {"pairs_per_nm2": 7.5, "mean_A": 1.89}}, "Si-Si": {"shortest_A": 2.51, "within_2.66_A": {"pairs_per_nm2": 7.5, "mean_A": 2.57}}}, "work_of_parting_one_layer_within_the_wire_J_m2": 3.57, "found_by": "learned potentials' searches over translations and the number of the wire's formula units, with the lowest forms relaxed in r²SCAN. The orientation and termination were chosen, and the interface was kept sharp."}, "doubts": ["Some of these results are doubtful; see the notes after them."], "in_the_perfect_crystal": [{"defect": "the Mo vacancy", "searched": {"PET-MAD": {"starts": 284, "forms": 222, "paths": 147}, "r²SCAN": {"forms": 8, "paths": 6, "further_tops_looked_at": 8}}, "forms": [{"form": "A", "emptiest_Mo_site_before_it_was_emptied": {"neighbours_A": {"Si": [2.6, 2.6, 2.6, 2.6, 2.6, 2.6, 2.6, 2.6, 2.62, 2.62], "Mo": [3.2, 3.2, 3.2, 3.2]}, "next_atom_beyond_those_A": 4.14, "Voronoi_volume_A3": 13.3}, "nearest_atom_to_that_site_now_A": 2.54, "over_the_lowest_form_eV": {"r²SCAN": 0.0}}, {"form": "B", "antisites": ["Si on Mo, 2.6 Å from the empty site"], "element_of_the_empty_site": "Si", "emptiest_Si_site_before_it_was_emptied": {"neighbours_A": {"Si": [2.58, 2.63, 2.63, 2.63, 2.63, 3.2, 3.2, 3.2, 3.2], "Mo": [2.6, 2.6, 2.6, 2.6, 2.62]}, "next_atom_beyond_those_A": 4.11, "Voronoi_volume_A3": 13.4}, "nearest_atom_to_that_site_now_A": 2.43, "over_the_lowest_form_eV": {"r²SCAN": 2.74}}, {"form": "C", "antisites": ["Si on Mo, 5.2 Å from the empty site"], "element_of_the_empty_site": "Si", "emptiest_Si_site_before_it_was_emptied": {"neighbours_A": {"Si": [2.58, 2.63, 2.63, 2.63, 2.63, 3.2, 3.2, 3.2, 3.2], "Mo": [2.6, 2.6, 2.6, 2.6, 2.62]}, "next_atom_beyond_those_A": 4.11, "Voronoi_volume_A3": 13.4}, "nearest_atom_to_that_site_now_A": 1.96, "over_the_lowest_form_eV": {"r²SCAN": 2.91}}, {"form": "D", "antisites": ["Si on Mo, 4.1 Å from the empty site"], "element_of_the_empty_site": "Si", "emptiest_Si_site_before_it_was_emptied": {"neighbours_A": {"Si": [2.58, 2.63, 2.63, 2.63, 2.63, 3.2, 3.2, 3.2, 3.2], "Mo": [2.6, 2.6, 2.6, 2.6, 2.62]}, "next_atom_beyond_those_A": 4.11, "Voronoi_volume_A3": 13.4}, "nearest_atom_to_that_site_now_A": 2.43, "over_the_lowest_form_eV": {"r²SCAN": 3.08}}, {"form": "E", "antisites": ["Si on Mo, 5.2 Å from the empty site"], "element_of_the_empty_site": "Si", "emptiest_Si_site_before_it_was_emptied": {"neighbours_A": {"Si": [2.58, 2.63, 2.63, 2.63, 2.63, 3.2, 3.2, 3.2, 3.2], "Mo": [2.6, 2.6, 2.6, 2.6, 2.62]}, "next_atom_beyond_those_A": 4.11, "Voronoi_volume_A3": 13.4}, "nearest_atom_to_that_site_now_A": 2.47, "over_the_lowest_form_eV": {"r²SCAN": 3.1}}, {"form": "F", "antisites": ["Si on Mo, 5.2 Å from the empty site"], "element_of_the_empty_site": "Si", "emptiest_Si_site_before_it_was_emptied": {"neighbours_A": {"Si": [2.58, 2.63, 2.63, 2.63, 2.63, 3.2, 3.2, 3.2, 3.2], "Mo": [2.6, 2.6, 2.6, 2.6, 2.62]}, "next_atom_beyond_those_A": 4.11, "Voronoi_volume_A3": 13.4}, "nearest_atom_to_that_site_now_A": 2.29, "over_the_lowest_form_eV": {"r²SCAN": 3.38}}, {"form": "G", "antisites": ["Si on Mo, 3.2 Å from the empty site"], "atoms_between_sites": ["Mo"], "element_of_the_empty_site": "Mo", "emptiest_Mo_site_before_it_was_emptied": {"neighbours_A": {"Si": [2.6, 2.6, 2.6, 2.6, 2.6, 2.6, 2.6, 2.6, 2.62, 2.62], "Mo": [3.2, 3.2, 3.2, 3.2]}, "next_atom_beyond_those_A": 4.14, "Voronoi_volume_A3": 13.3}, "nearest_atom_to_that_site_now_A": 1.99, "over_the_lowest_form_eV": {"r²SCAN": 4.78}}, {"form": "H", "antisites": ["Si on Mo, 2.6 Å from the empty site", "Si on Mo, 2.6 Å from the empty site"], "atoms_between_sites": ["Mo"], "element_of_the_empty_site": "Si", "emptiest_Si_site_before_it_was_emptied": {"neighbours_A": {"Si": [2.58, 2.63, 2.63, 2.63, 2.63, 3.2, 3.2, 3.2, 3.2], "Mo": [2.6, 2.6, 2.6, 2.6, 2.62]}, "next_atom_beyond_those_A": 4.11, "Voronoi_volume_A3": 13.4}, "nearest_atom_to_that_site_now_A": 2.28, "over_the_lowest_form_eV": {"r²SCAN": 5.22}}], "main_hops": [{"hop": 1, "between_forms": ["C", "A"], "atoms_that_move_A": [["Si", 1.94], ["Si", 1.9]], "Si_at_the_top": {"neighbours_A": {"Mo": [2.4, 2.47, 2.79, 2.79], "Si": [2.55, 2.55, 2.62, 2.74, 2.74, 2.98, 3.05]}, "next_atom_beyond_those_A": 3.7, "Voronoi_volume_A3": 15.0, "Bader_charge_e": 0.01}, "top": "Its higher end, as no barrier was found between the two.", "top_over_its_two_ends_eV": {"r²SCAN": [0.0, 2.91]}, "top_over_the_lowest_form_eV": {"r²SCAN": 2.91}}, {"hop": 2, "between_forms": ["H", "G"], "atoms_that_move_A": [["Si", 1.85]], "Si_at_the_top": {"neighbours_A": {"Si": [2.39, 2.46, 2.56, 2.6, 2.83, 2.93, 2.97], "Mo": [2.41, 2.78]}, "next_atom_beyond_those_A": 3.01, "Voronoi_volume_A3": 15.1, "Bader_charge_e": -0.02}, "top": "Its higher end, as no barrier was found between the two.", "top_over_its_two_ends_eV": {"r²SCAN": [0.0, 0.44]}, "top_over_the_lowest_form_eV": {"r²SCAN": 5.22}}, {"hop": 3, "between_forms": ["C", "G"], "atoms_that_move_A": [["Mo", 1.94], ["Si", 1.81], ["Si", 1.13]], "Mo_at_the_top": {"neighbours_A": {"Si": [2.36, 2.44, 2.49, 2.56, 2.6]}, "next_atom_beyond_those_A": 2.88, "Voronoi_volume_A3": 16.5, "Bader_charge_e": 0.24}, "top_over_its_two_ends_eV": {"r²SCAN": [3.0, 1.12]}, "top_over_the_lowest_form_eV": {"r²SCAN": 5.9}}], "lowest_route_in_any_direction": {"hops_in_a_repeat": 6, "repeat_A": 3.2, "highest_hop": 3, "migration_barrier_eV": {"r²SCAN": 5.9, "PBEsol": 5.62, "RPBE": 5.33}}}], "at_the_interface": [{"defect": "the Mo vacancy", "searched": {"PET-MAD": {"starts": 789, "forms": 316, "paths": 360}, "r²SCAN": {"forms": 26, "paths": 14, "further_tops_looked_at": 15}}, "forms": [{"form": "A", "antisites": ["Si on Mo, 2.7 Å from the empty site"], "atoms_between_sites": ["Si", "Si"], "element_of_the_empty_site": "Si", "emptiest_Si_site_before_it_was_emptied": {"height_A": -1.24, "neighbours_A": {"Si": [2.48, 2.53, 2.54, 2.77, 2.98], "Mo": [2.54, 2.55, 2.58, 2.73]}, "next_atom_beyond_those_A": 3.16, "Voronoi_volume_A3": 15.1}, "nearest_atom_to_that_site_now_A": 1.49, "host_atoms_well_off_their_sites": 1, "over_the_lowest_form_eV": {"r²SCAN": 0.0}}, {"form": "B", "antisites": ["Si on Mo, 2.6 Å from the empty site"], "atoms_between_sites": ["Si", "Si", "Si"], "element_of_the_empty_site": "Si", "emptiest_Si_site_before_it_was_emptied": {"height_A": -1.25, "neighbours_A": {"Si": [2.49, 2.5, 2.58, 2.73], "Mo": [2.53, 2.59, 2.65, 2.65]}, "next_atom_beyond_those_A": 3.05, "Voronoi_volume_A3": 15.3}, "nearest_atom_to_that_site_now_A": 1.91, "over_the_lowest_form_eV": {"r²SCAN": 0.02}}, {"form": "C", "antisites": ["Si on Mo, 2.6 Å from the empty site"], "atoms_between_sites": ["Si"], "element_of_the_empty_site": "Si", "emptiest_Si_site_before_it_was_emptied": {"height_A": -1.25, "neighbours_A": {"Si": [2.49, 2.5, 2.58, 2.73], "Mo": [2.53, 2.59, 2.65, 2.65]}, "next_atom_beyond_those_A": 3.05, "Voronoi_volume_A3": 15.3}, "nearest_atom_to_that_site_now_A": 1.53, "host_atoms_well_off_their_sites": 1, "over_the_lowest_form_eV": {"r²SCAN": 0.23}}, {"form": "D", "atoms_between_sites": ["Si", "Si"], "element_of_the_empty_site": "Si", "emptiest_Si_site_before_it_was_emptied": {"height_A": -0.92, "neighbours_A": {"N": [1.91]}, "next_atom_beyond_those_A": 2.49, "Voronoi_volume_A3": 12.8}, "nearest_atom_to_that_site_now_A": 1.9, "host_atoms_well_off_their_sites": 1, "over_the_lowest_form_eV": {"r²SCAN": 0.24}}, {"form": "E", "emptiest_Mo_site_before_it_was_emptied": {"height_A": -1.17, "neighbours_A": {"Si": [2.49, 2.5, 2.55, 2.56, 2.59, 2.61, 2.64, 2.8, 2.94]}, "next_atom_beyond_those_A": 3.13, "Voronoi_volume_A3": 14.4}, "nearest_atom_to_that_site_now_A": 1.53, "host_atoms_well_off_their_sites": 1, "over_the_lowest_form_eV": {"r²SCAN": 0.27}}, {"form": "F", "emptiest_Mo_site_before_it_was_emptied": {"height_A": -1.08, "neighbours_A": {"Si": [2.54, 2.54, 2.58, 2.6, 2.62, 2.65, 2.7, 2.71, 2.73], "N": [2.8]}, "next_atom_beyond_those_A": 3.21, "Voronoi_volume_A3": 14.4}, "nearest_atom_to_that_site_now_A": 2.34, "over_the_lowest_form_eV": {"r²SCAN": 0.36}}, {"form": "G", "antisites": ["Si on Mo, 2.6 Å from the empty site"], "atoms_between_sites": ["Si", "Si"], "element_of_the_empty_site": "Si", "emptiest_Si_site_before_it_was_emptied": {"height_A": -1.25, "neighbours_A": {"Si": [2.49, 2.5, 2.58, 2.73], "Mo": [2.53, 2.59, 2.65, 2.65]}, "next_atom_beyond_those_A": 3.05, "Voronoi_volume_A3": 15.3}, "nearest_atom_to_that_site_now_A": 1.71, "host_atoms_well_off_their_sites": 1, "over_the_lowest_form_eV": {"r²SCAN": 0.48}}, {"form": "H", "emptiest_Mo_site_before_it_was_emptied": {"height_A": -1.32, "neighbours_A": {"Si": [2.42, 2.46, 2.47, 2.48, 2.5, 2.54, 2.58, 2.65, 2.79]}, "next_atom_beyond_those_A": 3.09, "Voronoi_volume_A3": 13.1}, "nearest_atom_to_that_site_now_A": 1.57, "host_atoms_well_off_their_sites": 1, "over_the_lowest_form_eV": {"r²SCAN": 0.52}}, {"form": "I", "emptiest_Mo_site_before_it_was_emptied": {"height_A": -1.17, "neighbours_A": {"Si": [2.49, 2.5, 2.55, 2.56, 2.59, 2.61, 2.64, 2.8, 2.94]}, "next_atom_beyond_those_A": 3.13, "Voronoi_volume_A3": 14.4}, "nearest_atom_to_that_site_now_A": 2.02, "over_the_lowest_form_eV": {"r²SCAN": 0.65}}, {"form": "J", "emptiest_Mo_site_before_it_was_emptied": {"height_A": -1.32, "neighbours_A": {"Si": [2.42, 2.46, 2.47, 2.48, 2.5, 2.54, 2.58, 2.65, 2.79]}, "next_atom_beyond_those_A": 3.09, "Voronoi_volume_A3": 13.1}, "nearest_atom_to_that_site_now_A": 1.77, "over_the_lowest_form_eV": {"r²SCAN": 0.99}}, {"form": "K", "emptiest_Mo_site_before_it_was_emptied": {"height_A": -3.42, "neighbours_A": {"Si": [2.54, 2.56, 2.57, 2.59, 2.61, 2.62, 2.63, 2.63, 2.69, 3.16], "Mo": [3.1, 3.17, 3.2, 3.26]}, "next_atom_beyond_those_A": 3.99, "Voronoi_volume_A3": 13.9}, "nearest_atom_to_that_site_now_A": 2.44, "over_the_lowest_form_eV": {"r²SCAN": 1.72}}, {"form": "L", "antisites": ["Mo on Si, 2.6 Å from the empty site", "Si on Mo, 4.5 Å from the empty site"], "atoms_between_sites": ["Si", "Si"], "element_of_the_empty_site": "Mo", "emptiest_Mo_site_before_it_was_emptied": {"height_A": -1.08, "neighbours_A": {"Si": [2.54, 2.54, 2.58, 2.6, 2.62, 2.65, 2.7, 2.71, 2.73], "N": [2.8]}, "next_atom_beyond_those_A": 3.21, "Voronoi_volume_A3": 14.4}, "nearest_atom_to_that_site_now_A": 1.82, "host_atoms_well_off_their_sites": 1, "over_the_lowest_form_eV": {"r²SCAN": 2.38}}, {"form": "M", "emptiest_Mo_site_before_it_was_emptied": {"height_A": -1.08, "neighbours_A": {"Si": [2.54, 2.54, 2.58, 2.6, 2.62, 2.65, 2.7, 2.71, 2.73], "N": [2.8]}, "next_atom_beyond_those_A": 3.21, "Voronoi_volume_A3": 14.4}, "nearest_atom_to_that_site_now_A": 2.21, "host_atoms_well_off_their_sites": 3, "over_the_lowest_form_eV": {"r²SCAN": 3.2}}], "main_hops": [{"hop": 1, "between_forms": ["M", "K"], "atoms_that_move_A": [["Mo", 2.02], ["Si", 1.13]], "Mo_at_the_top": {"height_A": -2.15, "neighbours_A": {"Si": [2.46, 2.47, 2.51, 2.6, 2.6, 2.61, 2.65]}, "next_atom_beyond_those_A": 3.03, "Voronoi_volume_A3": 16.5, "Bader_charge_e": 0.29}, "top": "Its higher end, as no barrier was found between the two.", "top_over_its_two_ends_eV": {"r²SCAN": [0.0, 1.49]}, "top_over_the_lowest_form_eV": {"r²SCAN": 3.2}}, {"hop": 2, "between_forms": ["F", "M"], "atoms_that_move_A": [["Mo", 1.5], ["Si", 1.05]], "Mo_at_the_top": {"height_A": -2.28, "neighbours_A": {"Si": [2.44, 2.47, 2.54, 2.57, 2.63, 2.64, 2.71], "Mo": [2.95]}, "next_atom_beyond_those_A": 3.34, "Voronoi_volume_A3": 16.4, "Bader_charge_e": 0.29}, "top_over_its_two_ends_eV": {"r²SCAN": [2.87, 0.03]}, "top_over_the_lowest_form_eV": {"r²SCAN": 3.23}}, {"hop": 3, "between_forms": ["L", "B"], "atoms_that_move_A": [["Mo", 2.65], ["Si", 0.97]], "Mo_at_the_top": {"height_A": -1.41, "neighbours_A": {"Si": [2.31, 2.37, 2.44]}, "next_atom_beyond_those_A": 2.7, "Voronoi_volume_A3": 16.9, "Bader_charge_e": 0.08}, "top_over_its_two_ends_eV": {"r²SCAN": [0.88, 3.24]}, "top_over_the_lowest_form_eV": {"r²SCAN": 3.26}}, {"hop": 4, "between_forms": ["J", "K"], "atoms_that_move_A": [["Mo", 3.11]], "Mo_at_the_top": {"height_A": -2.28, "neighbours_A": {"Si": [2.5, 2.52, 2.53, 2.56, 2.62, 2.75, 2.95], "Mo": [3.06]}, "next_atom_beyond_those_A": 3.24, "Voronoi_volume_A3": 16.9, "Bader_charge_e": 0.36}, "top_over_its_two_ends_eV": {"r²SCAN": [2.29, 1.57]}, "top_over_the_lowest_form_eV": {"r²SCAN": 3.28}}], "lowest_route_along_[-111]": {"highest_hop": 4, "migration_barrier_eV": {"r²SCAN": 3.28, "PBEsol": 3.33, "RPBE": 3.18}}, "lowest_route_along_the_normal_to_[-111]": {"highest_hop": 4, "migration_barrier_eV": {"r²SCAN": 3.28, "PBEsol": 3.33, "RPBE": 3.18}}}], "result": {"in the perfect crystal": {"migration_barrier_eV": {"r²SCAN": 5.9, "PBEsol": 5.62, "RPBE": 5.33}}, "along [-111]": {"migration_barrier_eV": {"r²SCAN": 3.28, "PBEsol": 3.33, "RPBE": 3.18}}, "along the normal to [-111]": {"migration_barrier_eV": {"r²SCAN": 3.28, "PBEsol": 3.33, "RPBE": 3.18}}, "segregation_energy_eV_negative_if_bound": {"r²SCAN": -2.14, "PBEsol": -1.67, "RPBE": -1.83}, "easiest_top_over_the_lowest_state_in_the_perfect_crystal_eV": {"r²SCAN": 1.15, "PBEsol": 1.66, "RPBE": 1.35}, "easiest_direction_less_the_perfect_crystal_eV": {"r²SCAN": -2.62, "PBEsol": -2.29, "RPBE": -2.15}, "agreement": "The methods agree on the sign. In r²SCAN, PBEsol and RPBE the migration barrier is lower along the interface. They span 0.47 eV, or 18% of the largest.", "with_the_segregation_energy_counted": {"about": "That difference plus the segregation energy is the change in the activation energy of the flux that this defect carries, while it's dilute and in equilibrium with the perfect crystal. A strongly bound one soon fills its sites, and then gains less. Another defect may carry more.", "easiest_direction_less_the_perfect_crystal_eV": {"r²SCAN": -4.76, "PBEsol": -3.97, "RPBE": -3.99}, "agreement": "The methods agree on the sign. In r²SCAN, PBEsol and RPBE that flux has a lower activation energy along the interface. They span 0.79 eV, or 17% of the largest."}, "log10_rates": {"about": "The common logarithm of (kT/h) exp(−E/kT), per second, with that migration barrier as E. The prefactor is assumed, and entropies and correlation are left out, so it may be off by a few powers of ten. It's for a defect that is already there.", "at_100_C": {"easiest direction": {"r²SCAN": -31.4, "PBEsol": -32.1, "RPBE": -30.1, "spread": 2.0}, "perfect crystal": {"r²SCAN": -66.8, "PBEsol": -63.0, "RPBE": -59.1, "spread": 7.7}}, "at_400_C": {"easiest direction": {"r²SCAN": -11.4, "PBEsol": -11.8, "RPBE": -10.7, "spread": 1.1}, "perfect crystal": {"r²SCAN": -31.0, "PBEsol": -28.9, "RPBE": -26.8, "spread": 4.2}}}}, "structures": {"of": "the Mo vacancy, at the interface, relaxed in r²SCAN", "cell_A": [[6.7653, 3.9183, 0.0], [-6.7868, 3.9183, 0.0], [-1.0811, -1.0037, 25.6823]], "interface_at_z_A": 12.84, "symbols": "Si Si Si Si Si Si Si Si Si N N N N Si Si Si N N N N Mo Mo Mo Si Si Si Si Si Si Si Si Si Si Si Si Si Si Si Si Si Si Si Si Si Si Si Si Si Si Si Si Si Si Si Si Si N N N N Si Si Si N N N N Si Si Si N N N N Si Si Si N N N N Si Si Si N N N N Si Si Si N N N N Mo Mo Mo Mo Mo Mo Mo Mo Mo Mo Mo Mo Mo Mo", "lowest_form_A": [[0.76, 0.9, 0.51], [-2.58, 1.0, 25.52], [-1.41, 4.76, 0.24], [1.74, 1.27, 25.55], [3.09, 4.74, 0.55], [0.94, 5.97, 0.06], [1.09, 5.27, 22.54], [1.5, 2.25, 22.48], [3.91, 4.12, 22.48], [2.17, 3.88, 22.61], [-4.62, 2.76, 22.4], [-0.24, 2.46, 22.42], [4.63, 2.5, 22.41], [-1.15, 2.48, 23.9], [-1.73, 5.63, 23.9], [-4.08, 3.58, 23.82], [-2.33, 3.89, 23.9], [-2.3, 1.15, 23.78], [0.05, 5.4, 23.95], [2.05, 1.28, 23.81], [5.3, 3.44, 0.5], [-3.77, 3.5, 0.37], [0.75, 3.45, 0.59], [-4.85, 2.78, 2.64], [-0.35, 0.15, 2.65], [-0.35, 2.76, 2.71], [-2.61, 4.08, 2.56], [4.19, 2.75, 2.66], [1.93, 4.07, 2.7], [3.09, 4.71, 4.92], [0.81, 6.01, 4.9], [0.84, 0.79, 4.91], [-1.44, 2.09, 4.95], [-1.43, 4.72, 4.89], [3.08, 2.1, 4.94], [4.26, 2.73, 7.22], [1.97, 4.03, 7.23], [-4.78, 2.75, 7.16], [-0.28, 0.12, 7.22], [-0.27, 2.72, 7.21], [-2.56, 4.03, 7.15], [-1.42, 4.62, 9.29], [3.13, 2.09, 9.44], [3.12, 4.68, 9.44], [0.89, 6.02, 9.37], [0.87, 0.76, 9.5], [-1.34, 2.01, 9.52], [-0.25, 5.17, 11.48], [-2.37, 3.92, 11.57], [4.34, 2.58, 12.04], [2.19, 3.76, 11.8], [-4.25, 2.97, 12.44], [-0.33, 1.63, 12.34], [0.88, 5.28, 13.9], [1.52, 2.17, 13.85], [3.91, 4.31, 13.83], [2.02, 3.93, 13.73], [-4.9, 2.74, 14.02], [-0.23, 2.35, 13.93], [4.58, 2.66, 13.83], [-1.35, 2.51, 15.25], [-1.81, 5.55, 15.2], [-4.21, 3.68, 15.3], [-2.46, 3.9, 15.1], [-2.43, 1.12, 15.34], [-0.07, 5.27, 15.32], [1.97, 1.4, 15.35], [1.02, 5.32, 16.73], [1.39, 2.28, 16.73], [3.85, 4.11, 16.72], [2.09, 3.91, 16.66], [-4.72, 2.85, 16.74], [-0.38, 2.47, 16.71], [-2.21, 6.4, 16.69], [-1.36, 2.47, 18.15], [-1.7, 5.52, 18.13], [-4.18, 3.71, 18.15], [-2.42, 3.9, 18.11], [-2.39, 1.02, 18.16], [0.06, 5.34, 18.17], [1.88, 1.41, 18.16], [1.07, 5.32, 19.61], [1.41, 2.27, 19.6], [3.9, 4.08, 19.6], [2.13, 3.89, 19.61], [-4.67, 2.85, 19.58], [-0.35, 2.45, 19.58], [4.63, 2.46, 19.58], [-1.31, 2.46, 21.03], [-1.66, 5.51, 21.02], [-4.13, 3.69, 21.0], [-2.37, 3.88, 21.06], [-2.35, 1.02, 21.02], [0.1, 5.32, 21.07], [1.94, 1.39, 21.02], [-0.34, 5.38, 2.71], [-2.6, 1.48, 2.73], [1.93, 1.45, 2.73], [0.82, 3.4, 4.97], [5.34, 3.4, 4.96], [-3.69, 3.4, 4.94], [1.98, 1.43, 7.2], [-0.28, 5.34, 7.18], [-2.52, 1.41, 7.2], [-3.6, 3.38, 9.4], [0.86, 3.44, 9.47], [5.41, 3.29, 9.45], [-2.61, 1.37, 11.56], [2.1, 1.3, 11.55]], "top_of_the_easiest_route_A": [[0.76, 0.9, 0.51], [-2.58, 1.0, 25.52], [-1.41, 4.76, 0.24], [1.74, 1.27, 25.55], [3.09, 4.74, 0.55], [0.94, 5.97, 0.06], [1.09, 5.27, 22.54], [1.5, 2.25, 22.48], [3.91, 4.12, 22.48], [2.17, 3.88, 22.61], [-4.62, 2.76, 22.4], [-0.24, 2.46, 22.42], [4.63, 2.5, 22.41], [-1.15, 2.48, 23.9], [-1.73, 5.63, 23.9], [-4.08, 3.58, 23.82], [-2.33, 3.89, 23.9], [-2.3, 1.15, 23.78], [0.05, 5.4, 23.95], [2.05, 1.28, 23.81], [5.3, 3.44, 0.5], [-3.77, 3.5, 0.37], [0.75, 3.45, 0.59], [-4.85, 2.76, 2.63], [-0.35, 0.12, 2.64], [-0.35, 2.74, 2.68], [-2.61, 4.05, 2.55], [4.18, 2.73, 2.64], [1.92, 4.04, 2.69], [3.08, 4.67, 4.9], [0.8, 5.96, 4.88], [0.83, 0.76, 4.89], [-1.45, 2.05, 4.94], [-1.44, 4.66, 4.86], [3.07, 2.06, 4.92], [4.22, 2.65, 7.21], [1.94, 3.97, 7.17], [-4.79, 2.67, 7.12], [-0.3, 0.04, 7.19], [-0.26, 2.71, 7.15], [-2.54, 3.99, 7.16], [-1.24, 4.46, 9.41], [3.08, 1.91, 9.55], [3.18, 4.51, 9.52], [0.92, 5.78, 9.35], [0.98, 0.44, 9.32], [-1.37, 1.93, 9.34], [-0.79, 3.08, 12.46], [-2.64, 4.24, 11.51], [4.76, 2.8, 12.29], [2.13, 4.26, 11.92], [-4.58, 2.84, 12.08], [-0.09, 0.18, 11.5], [0.8, 5.48, 13.86], [1.4, 2.45, 13.87], [3.87, 4.43, 13.92], [2.06, 4.11, 13.82], [-4.85, 2.94, 13.84], [-0.29, 2.67, 14.06], [4.42, 2.76, 14.0], [-1.39, 2.64, 15.37], [-1.81, 5.66, 15.28], [-4.22, 3.8, 15.2], [-2.47, 4.03, 15.16], [-2.42, 1.24, 15.41], [-0.06, 5.47, 15.35], [1.89, 1.51, 15.26], [1.02, 5.43, 16.72], [1.38, 2.37, 16.72], [3.84, 4.19, 16.77], [2.08, 4.0, 16.68], [-4.72, 2.96, 16.67], [-0.38, 2.56, 16.78], [-2.24, 6.48, 16.76], [-1.36, 2.53, 18.2], [-1.7, 5.58, 18.16], [-4.18, 3.77, 18.12], [-2.41, 3.96, 18.13], [-2.39, 1.08, 18.2], [0.07, 5.41, 18.18], [1.88, 1.47, 18.13], [1.08, 5.36, 19.61], [1.42, 2.3, 19.6], [3.89, 4.11, 19.62], [2.13, 3.92, 19.62], [-4.66, 2.89, 19.55], [-0.34, 2.48, 19.6], [4.63, 2.5, 19.61], [-1.31, 2.47, 21.05], [-1.65, 5.52, 21.02], [-4.13, 3.7, 21.0], [-2.37, 3.9, 21.06], [-2.35, 1.04, 21.04], [0.11, 5.33, 21.06], [1.94, 1.41, 21.01], [-0.35, 5.36, 2.69], [-2.6, 1.45, 2.73], [1.92, 1.43, 2.72], [0.81, 3.36, 4.93], [5.33, 3.36, 4.95], [-3.7, 3.37, 4.93], [1.97, 1.39, 7.2], [-0.29, 5.29, 7.12], [-2.54, 1.36, 7.18], [-3.58, 3.2, 9.35], [0.77, 2.62, 10.56], [5.39, 3.25, 9.39], [-2.36, 1.32, 11.58], [-0.16, 5.37, 11.53]]}, "notes_on_the_results": {"doubts": ["For the Mo vacancy, at the interface: at its highest point in either direction the two sides have sheared by 0.4 Å, which one defect couldn't do to a wide interface, so that barrier may depend on the cell's width."]}, "run_times": ["search for forms and paths on the learned potential PET-MAD (109 atoms): 6,964 s on 16 vCPUs (AMD EPYC).", "r²SCAN relaxations of forms, paths and saddles in the DFT code, 52 runs (80 to 109 atoms): 111 to 6,673 s each on 8 vCPUs (AMD EPYC, AMD EPYC 9755, Intel Xeon).", "search for forms and paths on the learned potential PET-MAD, 22 runs (80 to 109 atoms): 10 to 2,717 s each on 8 vCPUs (AMD EPYC, Intel Xeon).", "r²SCAN single point, with a search for lower electronic states, in the DFT code, 29 runs (80 to 110 atoms): 213 to 2,377 s each on 8 vCPUs (AMD EPYC, Intel Xeon).", "PBEsol stresses of the perfect crystal, for its lattice, in the DFT code (3 atoms): 20 s on 16 vCPUs (AMD EPYC).", "PBEsol single point, with a search for lower electronic states, in the DFT code, 10 runs (80 to 110 atoms): 78 to 1,385 s each on 8 vCPUs (AMD EPYC, Intel Xeon).", "RPBE stresses of the perfect crystal, for its lattice, in the DFT code (3 atoms): 19 s on 16 vCPUs (AMD EPYC).", "RPBE single point, with a search for lower electronic states, in the DFT code, 10 runs (80 to 110 atoms): 91 to 386 s each on 8 vCPUs (AMD EPYC, Intel Xeon).", "r²SCAN relaxation (80 atoms): 47 s on 8 vCPUs (AMD EPYC).", "rev-vdW-DF2 stresses of the perfect crystal, for its lattice, in the DFT code (3 atoms): 36 s on 16 vCPUs (Intel Xeon).", "rev-vdW-DF2 single point, with a search for lower electronic states, in the DFT code, 2 runs (80 to 81 atoms): 110 to 112 s each on 8 vCPUs (AMD EPYC).", "r²SCAN relaxation (431 atoms): 21 s on one H100.", "r²SCAN single point, with a search for lower electronic states, in the DFT code, 2 runs (431 to 432 atoms): 69 to 71 s each on one H100.", "PBEsol single point, with a search for lower electronic states, in the DFT code, 2 runs (431 to 432 atoms): 27 to 35 s each on one H100.", "RPBE single point, with a search for lower electronic states, in the DFT code, 2 runs (431 to 432 atoms): 32 s each on one H100.", "rev-vdW-DF2 single point, with a search for lower electronic states, in the DFT code, 2 runs (431 to 432 atoms): 30 to 34 s each on one H100."]}